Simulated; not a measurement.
{"material": "C2/m Lu₂Si₂O₇(110) on P6₃/mmc WS₂(0001)", "family": "junctions of semiconductors and insulators", "design": {"substrate": "WS2", "film": "Lu2Si2O7", "fit": 1}, "method": "One abrupt interface between two stoichiometric slabs in vacuum, at 0 K, with the film strained to the substrate. Indices are on the axes of each space group's standard setting. Each crystal was relaxed beforehand in r²SCAN+rVV10 in VASP. The learned potential PET-MAD ranked its faces and endings, and with D3 chose the arrangement, and but for magnetic metals and some other magnets set the film's thinning and inner displacements and each slab's far face, which DFT holds as they are. r²SCAN+rVV10 in our DFT code (PAW, 480 eV, dipole correction) relaxed up to 6 Å on each side of the interface, and the same atoms of each slab alone, for up to three pairs of endings. The values are those of the pair with the highest work of separation less the cost of its two cuts, which is the potential's less what the bare slabs gain in DFT. Band edges are those of the unstrained bulk crystals in HSE06, plus any spin–orbit shift from r²SCAN in VASP, lined up by the atoms' potentials in each slab's middle, and followed to the interface along any field there.", "check_against_measurements": {"summary": "The valence offsets were compared with published measurements on 103 pairs, whatever face was measured, and the conduction offsets on 40, many of them derived from measured gaps. They were 0.91 and 0.93 eV off (root mean square). Half of the valence offsets were within 0.38 eV, but 19 missed by over 1 eV, and the worst by 3.9 eV. Sorted afterwards, those with a face that is said to be made neutral by a partly filled plane, or with a warning of a field, did no better than predicting no change, and those with a gap of over 6 eV were about 1.2 eV off. The work and the dipole are unchecked. About a fifth of the library was added after this comparison: most of its magnets, ordered alloys and semimetals, every crystal of over 24 atoms, and those with Pr, Nd or a noble gas.", "properties": {"valence offset": {"bar": "missed, with a mean error in a change of 0.92 eV, against a bar of 0.35 and 1.76 for predicting no change", "least_change_taken_as_resolved": "0.95 eV"}, "conduction offset": {"bar": "missed, with a mean error in a change of 0.70 eV, against a bar of 0.35 and 1.42 for predicting no change", "least_change_taken_as_resolved": "0.95 eV"}}}, "known_limit": "Where our DFT code holds a lanthanide's 4f shell in the core, it uses pslibrary's PAW files with an added f projector. That projector was set by agreement with VASP, so a repeat in VASP isn't wholly independent.", "warnings": ["The 4f electrons of Lu are held in the core, as for a trivalent atom, by pslibrary's PAW files with an added f projector that was set by agreement with VASP.", "Nothing tests how far the two crystals would react in time, or whether this interface could be grown. Other faces, endings or oxygen contents can give very different values."], "substrate": {"formula": "WS2", "space_group": "P6_3/mmc", "lattice_lengths_A": [3.167, 3.167, 12.419], "face": "(0001)", "cells_in_the_ending": 1, "outer_planes_before_relaxing": "S, W at 1.6 Å", "on_the_relaxed_bare_face": "each element's outermost atom lies at a depth of 0.0 Å for S and 1.6 Å for W", "hse06_gap_eV": 1.5, "r2scan_rvv10_gap_without_spin_orbit_coupling_eV": 1.11, "spin_orbit_coupling_included": true, "bare_ionisation_energy_eV": 5.46, "bare_electron_affinity_eV": 3.95}, "film": {"formula": "Lu2Si2O7", "space_group": "C2/m", "lattice_lengths_A": [6.701, 8.735, 4.699], "face": "(110)", "cells_in_the_ending": 1, "outer_planes_before_relaxing": "O₂, Lu at 0.4 Å, Si at 0.9 Å, O at 1.6 Å", "on_the_relaxed_bare_face": "each element's outermost atom lies at a depth of 0.0 Å for O, 0.6 Å for Lu and 1.0 Å for Si", "note": "The lattice lengths are the unstrained crystal's, and the bare levels the strained film's.", "hse06_gap_eV": 6.72, "r2scan_rvv10_gap_without_spin_orbit_coupling_eV": 5.47, "spin_orbit_coupling_included": true, "bare_ionisation_energy_eV": 8.39, "bare_electron_affinity_eV": 1.67}, "fit": "3 cells of Lu₂Si₂O₇(110) on 9 of WS₂(0001), with [1-10] along [1-100], in 78.2 Å² and 240 atoms; the film is strained by +4.4% and −2.7% in the plane and −1.2% along its normal", "values": {"valence_offset_eV": -2.7, "conduction_offset_eV": 2.52, "work_of_separation_J_per_m2": 0.33, "shortest_distance_across_A": 2.84, "interface_dipole_eV": 0.24, "alignment": "straddling (type I), with the lower conduction edge in WS₂ and the higher valence edge in WS₂"}, "standard_errors": {}, "definitions": {"valence_offset_eV": "The film's valence edge less the substrate's.", "conduction_offset_eV": "The film's conduction edge less the substrate's.", "work_of_separation_J_per_m2": "The energy to part the interface into two relaxed slabs, with the film still strained.", "shortest_distance_across_A": "The shortest distance between an atom of the substrate and one of the film.", "interface_dipole_eV": "How far joining raises the film's levels against the substrate's, from where a common vacuum level puts them."}, "search": ["the learned potential PET-MAD, with D3's dispersion, relaxed 32 placings, and has a work of separation of 0.36 J/m² for this one", "WS₂ ends, before relaxing and in one cell of its face, in S, W at 1.6 Å", "Lu₂Si₂O₇ ends, before relaxing and in one cell of its face, in O₂, Lu at 0.4 Å, Si at 0.9 Å, O at 1.6 Å"], "other_endings": [], "bonding": "shortest distance across 2.84 Å (O–S, the film's atom first); contacts within 1.17 times their covalent radii and 0.7 Å of both atoms' shortest: Lu–S 2.6 per nm² at 3.30–3.34 Å", "structure": {"cell_A": [[0.0, 5.486, 0.0], [-14.253, -2.743, 0.0], [0.0, 0.0, 57.6]], "symbols": "S W S S W S S W S S W S S W S S W S S W S S W S S W S S W S S W S S W S S W S S W S S W S S W S S W S S W S S W S S W S S W S S W S S W S S W S S W S S W S S W S S W S S W S S W S S W S S W S S W S S W S S W S S W S O O Lu Si O O O Si Lu O O O O Lu Si O O O Si Lu O O O O Lu Si O O O Si Lu O O O O Lu Si O O O Si Lu O O O O Lu Si O O O Si Lu O O O O Lu Si O O O Si Lu O O O O Lu Si O O O Si Lu O O O O Lu Si O O O Si Lu O O O O Lu Si O O O Si Lu O O O O Lu Si O O O Si Lu O O O O Lu Si O O O Si Lu O O O O Lu Si O O O Si Lu O O", "substrate_atoms": 108, "positions_from_the_learned_potential_A": [[-11.08, 0.91, 6.72], [-12.67, 1.83, 8.28], [-11.09, 0.91, 9.84], [-12.67, 1.83, 12.9], [-11.09, 0.91, 14.46], [-12.67, 1.83, 16.02], [-11.09, 0.91, 19.11], [-12.67, 1.83, 20.67], [-11.09, 0.91, 22.23], [-12.65, 1.83, 25.32], [-11.1, 0.91, 26.91], [-12.71, 1.84, 28.44], [-7.92, 0.91, 6.72], [-9.5, 1.83, 8.28], [-7.92, 0.91, 9.84], [-9.5, 1.83, 12.9], [-7.92, 0.91, 14.46], [-9.5, 1.83, 16.02], [-7.92, 0.91, 19.11], [-9.5, 1.83, 20.67], [-7.92, 0.91, 22.23], [-9.52, 1.83, 25.35], [-7.92, 0.9, 26.88], [-9.49, 1.82, 28.47], [-9.5, 3.66, 6.72], [-11.09, -0.92, 8.28], [-9.5, 3.66, 9.84], [-11.09, -0.91, 12.9], [-9.5, -1.83, 14.46], [-11.09, -0.91, 16.02], [-9.5, -1.83, 19.11], [-11.09, -0.91, 20.67], [-9.5, -1.83, 22.23], [-11.08, -0.91, 25.33], [-9.51, -1.83, 26.9], [-11.1, -0.92, 28.45], [-4.75, 0.91, 6.72], [-6.34, 1.83, 8.28], [-4.75, 0.91, 9.84], [-6.33, 1.83, 12.9], [-4.75, 0.91, 14.46], [-6.33, 1.83, 16.02], [-4.75, 0.91, 19.11], [-6.33, 1.83, 20.67], [-4.75, 0.91, 22.23], [-6.37, 1.81, 25.27], [-4.75, 0.89, 26.8], [-6.29, 1.82, 28.38], [-6.33, 3.66, 6.72], [-7.92, -0.92, 8.28], [-6.33, 3.66, 9.84], [-7.92, -0.91, 12.9], [-6.33, 3.66, 14.46], [-7.92, -0.91, 16.02], [-6.33, 3.66, 19.11], [-7.92, -0.91, 20.67], [-6.33, 3.66, 22.23], [-7.95, -0.92, 25.31], [-6.34, 3.64, 26.83], [-7.89, -0.93, 28.43], [-1.58, 0.91, 6.72], [-3.17, 1.83, 8.28], [-1.58, 0.91, 9.84], [-3.17, 1.83, 12.9], [-1.58, 0.91, 14.46], [-3.17, 1.83, 16.02], [-1.58, 0.91, 19.11], [-3.17, 1.83, 20.67], [-1.58, 0.91, 22.23], [-3.16, 1.81, 25.25], [-1.58, 0.91, 26.83], [-3.19, 1.81, 28.36], [-3.17, 3.66, 6.72], [-4.75, 4.57, 8.28], [-3.17, 3.66, 9.84], [-4.75, 4.57, 12.9], [-3.17, 3.66, 14.46], [-4.75, 4.57, 16.02], [-3.17, 3.66, 19.11], [-4.75, 4.57, 20.67], [-3.17, 3.66, 22.23], [-4.76, 4.55, 25.25], [-3.16, 3.64, 26.81], [-4.74, 4.55, 28.37], [-12.67, -1.83, 6.72], [-0.0, 1.83, 8.28], [-12.67, -1.83, 9.84], [-0.0, 1.83, 12.9], [-12.67, -1.83, 14.46], [-0.0, 1.83, 16.02], [-12.67, -1.83, 19.11], [-0.0, 1.83, 20.67], [-12.67, -1.83, 22.23], [-14.24, -0.92, 25.29], [-12.68, -1.82, 26.88], [-0.03, 1.84, 28.42], [-14.25, 0.91, 6.72], [-1.58, 4.57, 8.28], [-14.25, 0.91, 9.84], [-1.58, 4.57, 12.9], [-0.0, 3.66, 14.46], [-1.58, 4.57, 16.02], [-0.0, 3.66, 19.11], [-1.58, 4.57, 20.67], [-0.0, 3.66, 22.23], [-1.57, 4.57, 25.27], [-0.01, 3.65, 26.85], [-1.61, 4.57, 28.39], [-6.24, -0.56, 50.63], [-9.09, 2.03, 50.88], [-7.34, 1.14, 50.21], [-5.31, 3.81, 49.94], [-6.28, 2.67, 49.17], [-4.4, 4.54, 48.74], [-8.08, 0.61, 48.32], [-8.79, -0.71, 47.64], [-6.86, 2.2, 47.13], [-5.4, 0.61, 46.85], [-7.76, -1.42, 46.6], [-5.48, 3.18, 45.58], [-7.86, 1.05, 45.54], [-6.37, -0.44, 45.14], [-4.4, 2.37, 44.66], [-5.18, 1.12, 43.94], [-8.52, 2.47, 43.54], [-7.12, -0.75, 43.13], [-7.9, 3.49, 42.42], [-5.93, 0.81, 41.94], [-4.44, -0.68, 41.53], [-6.82, 2.68, 41.49], [-4.56, 1.82, 40.41], [-6.95, -0.31, 40.37], [-5.46, 3.69, 39.96], [-8.24, 0.1, 39.48], [-9.02, -1.15, 38.77], [-7.61, 1.11, 38.36], [-6.21, 3.38, 37.95], [-6.99, 2.13, 37.24], [-5.02, -0.55, 36.76], [-8.28, 2.53, 36.35], [-5.91, 1.32, 36.32], [-8.39, -0.5, 35.33], [-6.0, 3.87, 35.05], [-4.51, 2.3, 34.76], [-7.36, -1.2, 34.28], [-8.08, 3.01, 33.54], [-7.01, 0.04, 33.27], [-5.13, 1.89, 32.72], [-6.11, 0.72, 32.04], [-8.87, 2.43, 31.62], [-7.11, 1.52, 31.08], [-5.2, -0.4, 31.36], [-1.48, 0.36, 50.63], [-4.34, 2.95, 50.88], [-2.59, 2.05, 50.21], [-0.56, 4.73, 49.94], [-1.52, 3.59, 49.17], [-13.9, 2.71, 48.74], [-3.33, 1.52, 48.32], [-4.04, 0.21, 47.64], [-2.11, 3.12, 47.13], [-0.65, 1.52, 46.85], [-3.01, -0.5, 46.6], [-0.72, 4.09, 45.58], [-3.11, 1.96, 45.54], [-1.62, 0.48, 45.14], [-13.9, 0.54, 44.66], [-0.43, 2.03, 43.94], [-3.77, 3.39, 43.54], [-2.37, 0.17, 43.13], [-3.15, 4.4, 42.42], [-1.18, 1.72, 41.94], [-13.94, -2.51, 41.53], [-2.07, 3.6, 41.49], [-14.07, -0.01, 40.41], [-2.2, 0.6, 40.37], [-0.71, 4.6, 39.96], [-3.49, 1.01, 39.48], [-4.27, -0.24, 38.77], [-2.86, 2.03, 38.36], [-1.46, 4.29, 37.95], [-2.24, 3.04, 37.24], [-0.27, 0.36, 36.76], [-3.53, 3.45, 36.35], [-1.16, 2.24, 36.32], [-3.64, 0.42, 35.3], [-1.24, 4.8, 35.04], [-14.01, 0.47, 34.76], [-2.6, -0.27, 34.26], [-3.31, 3.92, 33.55], [-2.26, 0.94, 33.21], [-0.33, 2.75, 32.73], [-1.33, 1.62, 32.01], [-4.07, 3.39, 31.64], [-2.27, 2.51, 31.06], [-0.45, 0.48, 31.31], [-10.99, -1.47, 50.63], [-13.84, 1.12, 50.88], [-12.09, 0.23, 50.21], [-10.07, 2.9, 49.94], [-11.03, 1.76, 49.17], [-9.15, 3.62, 48.74], [-12.83, -0.31, 48.32], [-13.55, -1.62, 47.64], [-11.61, 1.29, 47.13], [-10.15, -0.3, 46.85], [-12.51, -2.33, 46.6], [-10.23, 2.26, 45.58], [-12.61, 0.14, 45.54], [-11.12, -1.35, 45.14], [-9.15, 1.46, 44.66], [-9.93, 0.21, 43.94], [-13.28, 1.56, 43.54], [-11.87, -1.66, 43.13], [-12.65, 2.57, 42.42], [-10.68, -0.11, 41.94], [-9.19, -1.59, 41.53], [-11.58, 1.77, 41.49], [-9.32, 0.9, 40.41], [-11.7, -1.23, 40.37], [-10.21, 2.78, 39.96], [-12.99, -0.82, 39.48], [-13.77, -2.07, 38.77], [-12.36, 0.2, 38.36], [-10.96, 2.46, 37.95], [-11.74, 1.21, 37.24], [-9.77, -1.47, 36.76], [-13.03, 1.62, 36.35], [-10.66, 0.41, 36.32], [-13.14, -1.41, 35.3], [-10.75, 2.95, 35.05], [-9.25, 1.38, 34.77], [-12.1, -2.13, 34.26], [-12.82, 2.07, 33.54], [-11.74, -0.95, 33.2], [-9.89, 0.93, 32.76], [-10.83, -0.22, 32.02], [-13.57, 1.53, 31.61], [-11.8, 0.62, 31.05], [-9.9, -1.3, 31.3]], "relaxed_positions_A": [[-11.08, 0.91, 6.72], [-12.67, 1.83, 8.28], [-11.09, 0.91, 9.84], [-12.67, 1.83, 12.9], [-11.09, 0.91, 14.46], [-12.67, 1.83, 16.02], [-11.09, 0.91, 19.11], [-12.67, 1.83, 20.67], [-11.09, 0.91, 22.23], [-12.66, 1.83, 25.37], [-11.1, 0.91, 26.96], [-12.71, 1.84, 28.48], [-7.92, 0.91, 6.72], [-9.5, 1.83, 8.28], [-7.92, 0.91, 9.84], [-9.5, 1.83, 12.9], [-7.92, 0.91, 14.46], [-9.5, 1.83, 16.02], [-7.92, 0.91, 19.11], [-9.5, 1.83, 20.67], [-7.92, 0.91, 22.23], [-9.52, 1.83, 25.39], [-7.92, 0.91, 26.92], [-9.49, 1.83, 28.52], [-9.5, 3.66, 6.72], [-11.09, -0.92, 8.28], [-9.5, 3.66, 9.84], [-11.09, -0.91, 12.9], [-9.5, -1.83, 14.46], [-11.09, -0.91, 16.02], [-9.5, -1.83, 19.11], [-11.09, -0.91, 20.67], [-9.5, -1.83, 22.23], [-11.09, -0.9, 25.38], [-9.51, -1.82, 26.94], [-11.11, -0.92, 28.5], [-4.75, 0.91, 6.72], [-6.34, 1.83, 8.28], [-4.75, 0.91, 9.84], [-6.33, 1.83, 12.9], [-4.75, 0.91, 14.46], [-6.33, 1.83, 16.02], [-4.75, 0.91, 19.11], [-6.33, 1.83, 20.67], [-4.75, 0.91, 22.23], [-6.37, 1.82, 25.31], [-4.76, 0.9, 26.84], [-6.29, 1.82, 28.42], [-6.33, 3.66, 6.72], [-7.92, -0.92, 8.28], [-6.33, 3.66, 9.84], [-7.92, -0.91, 12.9], [-6.33, 3.66, 14.46], [-7.92, -0.91, 16.02], [-6.33, 3.66, 19.11], [-7.92, -0.91, 20.67], [-6.33, 3.66, 22.23], [-7.95, -0.91, 25.35], [-6.34, 3.65, 26.87], [-7.89, -0.93, 28.48], [-1.58, 0.91, 6.72], [-3.17, 1.83, 8.28], [-1.58, 0.91, 9.84], [-3.17, 1.83, 12.9], [-1.58, 0.91, 14.46], [-3.17, 1.83, 16.02], [-1.58, 0.91, 19.11], [-3.17, 1.83, 20.67], [-1.58, 0.91, 22.23], [-3.16, 1.81, 25.28], [-1.59, 0.91, 26.87], [-3.2, 1.81, 28.4], [-3.17, 3.66, 6.72], [-4.75, 4.57, 8.28], [-3.17, 3.66, 9.84], [-4.75, 4.57, 12.9], [-3.17, 3.66, 14.46], [-4.75, 4.57, 16.02], [-3.17, 3.66, 19.11], [-4.75, 4.57, 20.67], [-3.17, 3.66, 22.23], [-4.77, 4.55, 25.28], [-3.17, 3.64, 26.84], [-4.74, 4.55, 28.41], [-12.67, -1.83, 6.72], [-0.0, 1.83, 8.28], [-12.67, -1.83, 9.84], [0.0, 1.83, 12.9], [-12.67, -1.83, 14.46], [0.0, 1.83, 16.02], [-12.67, -1.83, 19.11], [0.0, 1.83, 20.67], [-12.67, -1.83, 22.23], [-14.24, -0.91, 25.33], [-12.68, -1.82, 26.92], [-0.03, 1.84, 28.46], [-14.25, 0.91, 6.72], [-1.58, 4.57, 8.28], [-14.25, 0.91, 9.84], [-1.58, 4.57, 12.9], [0.0, 3.66, 14.46], [-1.58, 4.57, 16.02], [0.0, 3.66, 19.11], [-1.58, 4.57, 20.67], [0.0, 3.66, 22.23], [-1.57, 4.57, 25.31], [-0.02, 3.66, 26.89], [-1.62, 4.57, 28.43], [-6.23, -0.56, 50.63], [-9.08, 2.03, 50.88], [-7.33, 1.14, 50.22], [-5.3, 3.81, 49.94], [-6.27, 2.67, 49.18], [-4.39, 4.53, 48.74], [-8.07, 0.6, 48.32], [-8.79, -0.71, 47.64], [-6.85, 2.2, 47.14], [-5.39, 0.61, 46.85], [-7.75, -1.42, 46.61], [-5.47, 3.17, 45.59], [-7.85, 1.05, 45.55], [-6.36, -0.44, 45.14], [-4.39, 2.37, 44.66], [-5.17, 1.12, 43.95], [-8.52, 2.47, 43.54], [-7.11, -0.75, 43.13], [-7.89, 3.48, 42.42], [-5.92, 0.8, 41.94], [-4.43, -0.68, 41.53], [-6.82, 2.68, 41.5], [-4.55, 1.81, 40.41], [-6.94, -0.31, 40.37], [-5.45, 3.69, 39.97], [-8.23, 0.1, 39.49], [-9.01, -1.16, 38.77], [-7.6, 1.11, 38.37], [-6.2, 3.38, 37.96], [-6.98, 2.12, 37.24], [-5.01, -0.56, 36.76], [-8.27, 2.53, 36.36], [-5.9, 1.32, 36.32], [-8.4, -0.5, 35.36], [-5.99, 3.87, 35.09], [-4.52, 2.3, 34.81], [-7.36, -1.2, 34.32], [-8.09, 3.0, 33.59], [-7.0, 0.03, 33.3], [-5.12, 1.89, 32.78], [-6.1, 0.72, 32.09], [-8.86, 2.43, 31.7], [-7.1, 1.53, 31.13], [-5.18, -0.4, 31.42], [-1.48, 0.36, 50.63], [-4.33, 2.95, 50.88], [-2.58, 2.05, 50.22], [-0.55, 4.73, 49.94], [-1.52, 3.58, 49.18], [-13.89, 2.71, 48.74], [-3.32, 1.52, 48.32], [-4.03, 0.2, 47.64], [-2.1, 3.12, 47.14], [-0.64, 1.52, 46.85], [-3.0, -0.5, 46.61], [-0.72, 4.09, 45.59], [-3.1, 1.96, 45.55], [-1.61, 0.48, 45.14], [-13.89, 0.54, 44.66], [-0.42, 2.03, 43.95], [-3.76, 3.39, 43.54], [-2.36, 0.17, 43.13], [-3.14, 4.4, 42.42], [-1.17, 1.72, 41.94], [-13.93, -2.51, 41.53], [-2.06, 3.6, 41.5], [-14.06, -0.02, 40.41], [-2.19, 0.6, 40.37], [-0.7, 4.6, 39.97], [-3.48, 1.01, 39.49], [-4.26, -0.24, 38.77], [-2.85, 2.03, 38.37], [-1.45, 4.29, 37.96], [-2.23, 3.04, 37.24], [-0.26, 0.36, 36.76], [-3.52, 3.45, 36.36], [-1.15, 2.23, 36.32], [-3.65, 0.43, 35.34], [-1.23, 4.8, 35.08], [-14.01, 0.47, 34.82], [-2.6, -0.28, 34.31], [-3.31, 3.91, 33.6], [-2.26, 0.92, 33.24], [-0.32, 2.74, 32.79], [-1.32, 1.62, 32.06], [-4.05, 3.39, 31.72], [-2.26, 2.52, 31.12], [-0.44, 0.48, 31.37], [-10.98, -1.47, 50.63], [-13.83, 1.12, 50.88], [-12.08, 0.22, 50.22], [-10.06, 2.9, 49.94], [-11.02, 1.76, 49.18], [-9.14, 3.62, 48.74], [-12.82, -0.31, 48.32], [-13.54, -1.62, 47.64], [-11.6, 1.29, 47.14], [-10.14, -0.31, 46.85], [-12.5, -2.33, 46.61], [-10.22, 2.26, 45.59], [-12.6, 0.13, 45.55], [-11.11, -1.35, 45.14], [-9.14, 1.46, 44.66], [-9.92, 0.2, 43.95], [-13.27, 1.56, 43.54], [-11.86, -1.66, 43.13], [-12.64, 2.57, 42.42], [-10.67, -0.11, 41.94], [-9.18, -1.59, 41.53], [-11.57, 1.77, 41.5], [-9.31, 0.9, 40.41], [-11.69, -1.23, 40.37], [-10.2, 2.77, 39.97], [-12.98, -0.82, 39.49], [-13.76, -2.07, 38.77], [-12.36, 0.2, 38.37], [-10.95, 2.46, 37.96], [-11.73, 1.21, 37.24], [-9.76, -1.47, 36.76], [-13.02, 1.62, 36.36], [-10.66, 0.41, 36.32], [-13.15, -1.41, 35.33], [-10.74, 2.95, 35.09], [-9.25, 1.38, 34.82], [-12.1, -2.13, 34.31], [-12.83, 2.06, 33.59], [-11.74, -0.95, 33.23], [-9.87, 0.92, 32.81], [-10.82, -0.22, 32.07], [-13.56, 1.52, 31.7], [-11.79, 0.64, 31.11], [-9.9, -1.32, 31.35]], "largest_force_eV_per_A": 0.063}, "run_times": ["structure search with the learned potential PET-MAD and D3 (240 atoms): 685 s on 16 vCPUs (AMD EPYC).", "r²SCAN+rVV10 potentials and edges of a bulk crystal in our DFT code (6 atoms): 7 s on 16 vCPUs (AMD EPYC).", "HSE06 band edges of a bulk crystal in our DFT code (6 atoms): 10 s on 16 vCPUs (AMD EPYC).", "r²SCAN+rVV10 potentials and edges of a bulk crystal in our DFT code (11 atoms): 4 s on 16 vCPUs (AMD EPYC).", "HSE06 band edges of a bulk crystal in our DFT code (11 atoms): 17 s on 16 vCPUs (AMD EPYC).", "r²SCAN+rVV10 relaxation of a slab in our DFT code, 2 runs (132 to 240 atoms): 503 to 3,582 s each on 16 vCPUs (AMD EPYC).", "r²SCAN+rVV10 single point of a slab in our DFT code, 2 runs (132 to 240 atoms): 336 to 809 s each on 16 vCPUs (AMD EPYC).", "r²SCAN+rVV10 relaxation of a slab in our DFT code (108 atoms): 92 s on 16 vCPUs (Intel Xeon).", "r²SCAN+rVV10 single point of a slab in our DFT code (108 atoms): 47 s on 16 vCPUs (AMD EPYC)."]}